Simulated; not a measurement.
{"property": "wetting of a surface by a metal: the energies of its first pseudomorphic layers", "metal": "Nb", "substrate": "Au(111)", "series": ["Whole layers on Au(111), by the metal", "Whole layers of Nb, by the substrate"], "slab": "The slab was cut from the bulk crystal, and its lowest 2 atoms are held. Its cell has 8 atoms.", "method": "Plane-wave PAW DFT, with a dipole correction, a 17×17 k-mesh and 0.15 eV of Gaussian smearing, from which the energies are extrapolated to none. r²SCAN+rVV10 (cutoff 450 eV) chose the structures. PBEsol (420 eV), rev-vdW-DF2 (420 eV) and RPBE (420 eV) relaxed those again wherever they give a value, with no wider search. Each of these has its own lattice constant. In the DFT code each final energy had a search for lower electronic states with collinear spins, which doesn't try every magnetic order. There is no spin–orbit, zero-point or thermal term, and no vibrations were calculated. The free atom is in each method's lowest state, which needn't be the real atom's.", "search": "Each layer has one atom in the face's smallest cell. It was relaxed from each deep hollow of the best stack so far. Each method then relaxed the best again from a shifted start with no symmetry, while the other places may be saddles. The buried layer began as the first, with its atom and the substrate's top one swapped. The face's smallest cell allows nothing with a longer period, such as a slightly denser or looser layer, a dislocation, a ripple, or an alloy or antiferromagnetic order within a layer, any of which could lie lower. The clean face is unreconstructed too, which favours wetting where the real one reconstructs.", "definitions": "A layer's energy is the best stack's with it less the best without it, for each atom, over the unstrained bulk metal. If the first is negative, a whole layer is lower than large islands on this bare surface, so the metal wets it in equilibrium. If it's positive, this pseudomorphic layer alone doesn't wet.", "known_errors": "This method missed our own mark against measurements. In r²SCAN+rVV10 the first layer's sign gave the observed growth in 29 of 35 pairs, and wrongly said 'wets' in 1 and 'does not wet' in 5, while guessing that metals alone are wetted gets 29. Most of the latter misses are cobalt's. Real growth needn't be in equilibrium, and no nitride or carbide was among those pairs. On twelve of their own faces, metals' layers, which should be zero, were within 0.04 eV of it (about 1% of their cohesive energies). The smallest cell can hold a layer that isn't stable. Growing a stack layer by layer can miss a lower one. ", "doubts": ["Some of these results are doubtful; see the notes after them."], "layers'_energies_over_the_bulk_metal_eV": {"layer 1": {"r²SCAN+rVV10": 0.79, "PBEsol": 0.78, "rev-vdW-DF2": 0.81, "RPBE": 0.89}, "layer 2": {"r²SCAN+rVV10": -0.08, "PBEsol": -0.07, "rev-vdW-DF2": -0.1, "RPBE": -0.14}, "layer 3": {"r²SCAN+rVV10": 0.12, "PBEsol": 0.13, "rev-vdW-DF2": 0.11, "RPBE": 0.11}}, "agreement_on_the_sign": {"layer 1": "all 4 methods agree", "layer 2": "all 4 methods agree", "layer 3": "all 4 methods agree"}, "first_layer's_change_of_the_surface_energy_J_per_m2": {"r²SCAN+rVV10": 1.73, "PBEsol": 1.74, "rev-vdW-DF2": 1.75, "RPBE": 1.88}, "first_layer's_binding_against_free_atoms_eV": {"r²SCAN+rVV10": 5.97, "PBEsol": 6.92, "rev-vdW-DF2": 6.54, "RPBE": 5.49}, "first_layer_buried_under_the_substrate's_top_layer_over_lying_on_it_eV": {"r²SCAN+rVV10": -0.87, "PBEsol": -0.9, "rev-vdW-DF2": -0.92, "RPBE": -0.97}, "free_atom's_unpaired_electrons": {"r²SCAN+rVV10": 5.0, "PBEsol": 5.0, "rev-vdW-DF2": 5.0, "RPBE": 5.0}, "bulk_metal_cohesive_energy_eV": {"r²SCAN+rVV10": 6.76, "PBEsol": 7.7, "rev-vdW-DF2": 7.34, "RPBE": 6.39}, "in_r²SCAN+rVV10": {"surface_cell_ang": [[2.9, 0.0], [1.45, 2.511]], "bulk_metal": "bcc, with a = 3.294 Å", "principal_strains_of_the_layers_percent": {"against its own bcc (110)": [7.8, -12.0], "against fcc (111) at the same volume per atom": [-1.2, -1.2]}, "clean_slab": {"work_function_eV": 5.26}, "with 1 layer": {"neighbours_beneath_from_the_first_layer_up": ["3 Au at 2.85 Å, and straight above Au at a depth of 7.11 Å"], "top_layer's_other_places_over_this_one_eV": {"3 Au at 2.86 Å, and straight above Au at a depth of 4.74 Å": 0.02}, "bader_charges_from_the_first_layer_up_e": [0.41], "Hirshfeld_moments_from_the_first_layer_up_muB": [0.26], "top_layer's_d_band_centre_within_-10_to_8_eV_of_the_Fermi_level_eV": 0.57, "work_function_eV": 4.99, "atoms_ang": ["Au 1.450 0.837 2.000", "Au 2.900 1.674 4.368", "Au 0.000 0.000 6.729", "Au 1.450 0.837 9.101", "Au 2.900 1.674 11.471", "Au 0.000 0.000 13.846", "Au 1.450 0.837 16.234", "Au 2.900 1.673 18.641", "Nb 4.349 2.510 20.951"]}, "with 2 layers": {"neighbours_beneath_from_the_first_layer_up": ["2 Au at 2.87 Å and 1 Au at 2.88 Å, and straight above Au at a depth of 7.12 Å", "2 Nb at 2.77 Å"], "top_layer's_other_places_over_this_one_eV": {"3 Nb at 3.05 Å, and straight above Au at a depth of 4.87 Å": 0.18}, "bader_charges_from_the_first_layer_up_e": [0.45, -0.04], "Hirshfeld_moments_from_the_first_layer_up_muB": [0.0, 0.0], "top_layer's_d_band_centre_within_-10_to_8_eV_of_the_Fermi_level_eV": 0.88, "work_function_eV": 4.69, "atoms_ang": ["Au 1.450 0.837 2.000", "Au 2.900 1.674 4.368", "Au 0.000 0.005 6.730", "Au 1.448 0.847 9.103", "Au 2.896 1.689 11.475", "Au -0.004 0.019 13.849", "Au 1.443 0.859 16.233", "Au 2.884 1.695 18.640", "Nb 4.340 2.536 20.973", "Nb 6.536 3.805 23.338"]}, "with 3 layers": {"neighbours_beneath_from_the_first_layer_up": ["2 Au at 2.86 Å and 1 Au at 2.90 Å, and straight above Au at a depth of 7.13 Å", "2 Nb at 2.83 Å", "2 Nb at 2.77 Å, and straight above Nb at a depth of 4.79 Å"], "bader_charges_from_the_first_layer_up_e": [0.38, 0.1, -0.07], "Hirshfeld_moments_from_the_first_layer_up_muB": [0.0, 0.0, 0.0], "top_layer's_d_band_centre_within_-10_to_8_eV_of_the_Fermi_level_eV": 0.9, "work_function_eV": 4.77, "atoms_ang": ["Au 1.450 0.837 2.000", "Au 2.900 1.674 4.368", "Au 0.007 -0.004 6.729", "Au 1.465 0.828 9.101", "Au 2.920 1.661 11.472", "Au 0.026 -0.016 13.846", "Au 1.481 0.820 16.230", "Au 2.928 1.654 18.639", "Nb 4.415 2.512 20.971", "Nb 6.614 3.781 23.406", "Nb 8.796 5.041 25.762"]}, "with the buried layer": {"top_atoms_ang": ["Au 0.028 0.003 13.866", "Au 1.483 0.840 16.272", "Nb 2.934 1.678 18.580", "Au 5.833 3.352 20.891"]}}, "notes_on_the_results": {"doubts": ["The program questioned the state or energy of the free atom in PBEsol (fractionally_occupied_shell) and the free atom in rev-vdW-DF2 (fractionally_occupied_shell)."]}, "run_times": ["r²SCAN+rVV10 relaxation of a bulk metal in the DFT code, 2 runs (1 atoms): 8 to 10 s each on 8 vCPUs (AMD EPYC).", "r²SCAN+rVV10 relaxation of a clean slab (8 atoms): 70 s on 16 vCPUs (AMD EPYC).", "r²SCAN+rVV10 relaxation of whole layers, with the search for lower states, in the DFT code, 8 runs (9 to 11 atoms): 213 to 990 s each on 8 vCPUs (AMD EPYC).", "r²SCAN+rVV10 relaxation of whole layers from a shifted start, with no symmetry, in the DFT code, 4 runs (9 to 11 atoms): 96 to 395 s each on 8 vCPUs (AMD EPYC).", "PBEsol relaxation of a bulk metal in the DFT code, 2 runs (1 atoms): 7 to 8 s each on 8 vCPUs (AMD EPYC).", "PBEsol relaxation of a clean slab (8 atoms): 6 s on 16 vCPUs (AMD EPYC).", "PBEsol relaxation of whole layers, with the search for lower states, in the DFT code, 4 runs (9 to 11 atoms): 119 to 467 s each on 8 vCPUs (AMD EPYC).", "PBEsol relaxation of whole layers from a shifted start, with no symmetry, in the DFT code, 4 runs (9 to 11 atoms): 43 to 199 s each on 8 vCPUs (AMD EPYC).", "rev-vdW-DF2 relaxation of a bulk metal in the DFT code, 2 runs (1 atoms): 7 to 9 s each on 8 vCPUs (AMD EPYC).", "rev-vdW-DF2 relaxation of a clean slab (8 atoms): 6 s on 16 vCPUs (AMD EPYC).", "rev-vdW-DF2 relaxation of whole layers, with the search for lower states, in the DFT code, 4 runs (9 to 11 atoms): 139 to 283 s each on 8 vCPUs (AMD EPYC).", "rev-vdW-DF2 relaxation of whole layers from a shifted start, with no symmetry, in the DFT code, 4 runs (9 to 11 atoms): 64 to 168 s each on 8 vCPUs (AMD EPYC).", "RPBE relaxation of a bulk metal in the DFT code, 2 runs (1 atoms): 7 to 8 s each on 8 vCPUs (AMD EPYC).", "RPBE relaxation of a clean slab (8 atoms): 7 s on 16 vCPUs (AMD EPYC).", "RPBE relaxation of whole layers, with the search for lower states, in the DFT code, 4 runs (9 to 11 atoms): 140 to 354 s each on 8 vCPUs (AMD EPYC).", "RPBE relaxation of whole layers from a shifted start, with no symmetry, in the DFT code, 4 runs (9 to 11 atoms): 62 to 188 s each on 8 vCPUs (AMD EPYC).", "r²SCAN+rVV10 single point of a clean slab, with the search for lower states, in the DFT code (8 atoms): 63 s on 16 vCPUs (AMD EPYC).", "r²SCAN+rVV10 states of a free atom in the DFT code (1 atoms): 89 s on 8 vCPUs (AMD EPYC).", "PBEsol single point of a clean slab, with the search for lower states, in the DFT code (8 atoms): 35 s on 16 vCPUs (AMD EPYC).", "PBEsol states of a free atom in the DFT code (1 atoms): 28 s on 8 vCPUs (AMD EPYC).", "rev-vdW-DF2 single point of a clean slab, with the search for lower states, in the DFT code (8 atoms): 36 s on 16 vCPUs (AMD EPYC).", "rev-vdW-DF2 states of a free atom in the DFT code (1 atoms): 267 s on 8 vCPUs (AMD EPYC).", "RPBE single point of a clean slab, with the search for lower states, in the DFT code (8 atoms): 32 s on 16 vCPUs (AMD EPYC).", "RPBE states of a free atom in the DFT code (1 atoms): 17 s on 8 vCPUs (AMD EPYC)."]}